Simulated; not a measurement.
{"series": "On oxides, WOF₄ hands one F to a metal atom, while the rest of it bonds to an O atom", "what_changes": "the surface", "about": "These values are gathered from the members' own records, and the series may have further members that aren't given here. A pair of members is compared in the methods that have both. The methods disagree on it if two put it in opposite orders, each by more than any stated margin, and it's otherwise too close to tell if one is within that margin. Signs are counted likewise. A percentage is null where the mean size is within the margin. Agreement between methods doesn't show that they're right.", "quantities": [{"quantity": "the barrier from the lowest earlier minimum on the surface to the saddle, in eV", "methods_and_checks": ["A model of a step in thermal atomic layer etching. Materials and reagents are varied systematically, so this pair needn't be a known or workable etch. A star marks what is bound to the surface. Each gas is the one written molecule, though some would condense or form dimers, as those of Al and Ga do strongly. Plane-wave PAW DFT on slabs in the DFT code, with no zero-point terms. A learned potential proposed the structures, r²SCAN+rVV10 converged them, and any other method is a single point on those. This sort of step hasn't been checked against measurements on surfaces. RPBE has no dispersion term, so can put a state that dispersion binds, as it does a large adsorbed molecule, far too high. The methods' agreement is therefore also counted without it. A search with twice the effort and another seed led DFT to a highest saddle or a product over 0.1 eV lower in 8 of 28 repeated cases (by up to 1.19 eV), and to another sort of outcome in 3. On bare oxides alone, it found a lower one in 4 of 7. Products in which the halogen has also taken the site of one of the surface's O weren't sought, so the series leave out the few that turned up. "], "members": [{"member": "amorphous SiO₂ with 1.4 free OH per nm²", "note": "O* + WOF₄ → O–WOF₃* + F*. W goes to a bridging O of the same Si atom. The W–O bond is already made at the path's start, and its forming may have a barrier. The reacting Si is in a strained three-membered ring, so it's probably more reactive than most of a silica surface. It's on the prepared surface, which can rebuild to a lower form. Its own record lists a doubt.", "r²SCAN+rVV10": 0.89, "rev-vdW-DF2": 0.81, "RPBE": 0.49, "ωB97M-V": 0.92}, {"member": "bare MgO(100)", "note": "O* + WOF₄ → O–WOF₃* + F*. W goes to a bridging O of the same Mg atom. The W–O bond is already made at the path's start, and its forming may have a barrier. Its path's highest saddle is another motion's."}, {"member": "bare monoclinic HfO₂(-111)", "note": "O* + WOF₄ → O–WOF₃* + F*. W goes to a bridging O of the same Hf atom. The W–O bond is already made at the path's start, and its forming may have a barrier. Only a part of the step has a saddle."}, {"member": "bare wurtzite ZnO(10-10)", "note": "O* + WOF₄ → O–WOF₃* + F*. W goes to a bridging O that isn't bonded to that Zn atom. The W–O bond is already made at the path's start, and its forming may have a barrier. No path was converged up to one of its minima, so a higher saddle may lie there. Its own record lists a doubt.", "r²SCAN+rVV10": 0.64, "HSE06-D3(BJ)": 0.56, "rev-vdW-DF2": 0.63, "RPBE": 0.48, "ωB97M-V": 0.52}, {"member": "bare α-MoO₃(010)", "note": "O* + WOF₄ → O–WOF₃* + F*. W goes to a terminal O of the same Mo atom. A learned potential found a saddle 0.4 eV lower, which doesn't lead to the named product. The W–O bond is already made at the path's start, and its forming may have a barrier. HSE06-D3(BJ) is less sure here. Its own record lists a doubt.", "r²SCAN+rVV10": 1.05, "HSE06-D3(BJ)": 1.25, "rev-vdW-DF2": 1.11, "RPBE": 1.53, "ωB97M-V": 1.25}]}, {"quantity": "the largest rise on the whole way from the reactants to the products, any desorption included, in eV", "methods_and_checks": ["A model of a step in thermal atomic layer etching. Materials and reagents are varied systematically, so this pair needn't be a known or workable etch. A star marks what is bound to the surface. Each gas is the one written molecule, though some would condense or form dimers, as those of Al and Ga do strongly. Plane-wave PAW DFT on slabs in the DFT code, with no zero-point terms. A learned potential proposed the structures, r²SCAN+rVV10 converged them, and any other method is a single point on those. This sort of step hasn't been checked against measurements on surfaces. RPBE has no dispersion term, so can put a state that dispersion binds, as it does a large adsorbed molecule, far too high. The methods' agreement is therefore also counted without it. A search with twice the effort and another seed led DFT to a highest saddle or a product over 0.1 eV lower in 8 of 28 repeated cases (by up to 1.19 eV), and to another sort of outcome in 3. On bare oxides alone, it found a lower one in 4 of 7. Products in which the halogen has also taken the site of one of the surface's O weren't sought, so the series leave out the few that turned up. "], "members": [{"member": "amorphous SiO₂ with 1.4 free OH per nm²", "note": "O* + WOF₄ → O–WOF₃* + F*. W goes to a bridging O of the same Si atom. The W–O bond is already made at the path's start, and its forming may have a barrier. The reacting Si is in a strained three-membered ring, so it's probably more reactive than most of a silica surface. It's on the prepared surface, which can rebuild to a lower form. Its own record lists a doubt.", "r²SCAN+rVV10": 0.89, "rev-vdW-DF2": 0.81, "RPBE": 0.81, "ωB97M-V": 0.92}, {"member": "bare MgO(100)", "note": "O* + WOF₄ → O–WOF₃* + F*. W goes to a bridging O of the same Mg atom. The W–O bond is already made at the path's start, and its forming may have a barrier. Its path's highest saddle is another motion's."}, {"member": "bare monoclinic HfO₂(-111)", "note": "O* + WOF₄ → O–WOF₃* + F*. W goes to a bridging O of the same Hf atom. The W–O bond is already made at the path's start, and its forming may have a barrier. Only a part of the step has a saddle, so this path may rise further. HSE06-D3(BJ) is less sure here. Its own record lists a doubt. Its saddle is very loose, or another motion's.", "r²SCAN+rVV10": 0.44, "HSE06-D3(BJ)": 0.49, "rev-vdW-DF2": 0.44, "RPBE": 0.57, "ωB97M-V": 0.54}, {"member": "bare wurtzite ZnO(10-10)", "note": "O* + WOF₄ → O–WOF₃* + F*. W goes to a bridging O that isn't bonded to that Zn atom. The W–O bond is already made at the path's start, and its forming may have a barrier. No path was converged up to one of its minima, so a higher saddle may lie there. Its own record lists a doubt.", "r²SCAN+rVV10": 0.64, "HSE06-D3(BJ)": 0.56, "rev-vdW-DF2": 0.63, "RPBE": 0.48, "ωB97M-V": 0.52}, {"member": "bare α-MoO₃(010)", "note": "O* + WOF₄ → O–WOF₃* + F*. W goes to a terminal O of the same Mo atom. A learned potential found a saddle 0.4 eV lower, which doesn't lead to the named product. The W–O bond is already made at the path's start, and its forming may have a barrier. HSE06-D3(BJ) is less sure here. Its own record lists a doubt.", "r²SCAN+rVV10": 1.05, "HSE06-D3(BJ)": 1.25, "rev-vdW-DF2": 1.11, "RPBE": 1.75, "ωB97M-V": 1.25}]}, {"quantity": "the saddle's energy from the gas, in eV", "methods_and_checks": ["A model of a step in thermal atomic layer etching. Materials and reagents are varied systematically, so this pair needn't be a known or workable etch. A star marks what is bound to the surface. Each gas is the one written molecule, though some would condense or form dimers, as those of Al and Ga do strongly. Plane-wave PAW DFT on slabs in the DFT code, with no zero-point terms. A learned potential proposed the structures, r²SCAN+rVV10 converged them, and any other method is a single point on those. This sort of step hasn't been checked against measurements on surfaces. RPBE has no dispersion term, so can put a state that dispersion binds, as it does a large adsorbed molecule, far too high. The methods' agreement is therefore also counted without it. A search with twice the effort and another seed led DFT to a highest saddle or a product over 0.1 eV lower in 8 of 28 repeated cases (by up to 1.19 eV), and to another sort of outcome in 3. On bare oxides alone, it found a lower one in 4 of 7. Products in which the halogen has also taken the site of one of the surface's O weren't sought, so the series leave out the few that turned up. "], "members": [{"member": "amorphous SiO₂ with 1.4 free OH per nm²", "note": "O* + WOF₄ → O–WOF₃* + F*. W goes to a bridging O of the same Si atom. The W–O bond is already made at the path's start, and its forming may have a barrier. The reacting Si is in a strained three-membered ring, so it's probably more reactive than most of a silica surface. It's on the prepared surface, which can rebuild to a lower form. Its own record lists a doubt.", "r²SCAN+rVV10": -0.22, "HSE06-D3(BJ)": -0.15, "rev-vdW-DF2": 0.03, "RPBE": 0.81, "ωB97M-V": -0.19}, {"member": "bare MgO(100)", "note": "O* + WOF₄ → O–WOF₃* + F*. W goes to a bridging O of the same Mg atom. The W–O bond is already made at the path's start, and its forming may have a barrier. Its path's highest saddle is another motion's."}, {"member": "bare monoclinic HfO₂(-111)", "note": "O* + WOF₄ → O–WOF₃* + F*. W goes to a bridging O of the same Hf atom. The W–O bond is already made at the path's start, and its forming may have a barrier. Only a part of the step has a saddle."}, {"member": "bare wurtzite ZnO(10-10)", "note": "O* + WOF₄ → O–WOF₃* + F*. W goes to a bridging O that isn't bonded to that Zn atom. The W–O bond is already made at the path's start, and its forming may have a barrier. No path was converged up to one of its minima, so a higher saddle may lie there. Its own record lists a doubt.", "r²SCAN+rVV10": -1.96, "HSE06-D3(BJ)": -1.97, "rev-vdW-DF2": -1.47, "RPBE": -0.58, "ωB97M-V": -2.05}, {"member": "bare α-MoO₃(010)", "note": "O* + WOF₄ → O–WOF₃* + F*. W goes to a terminal O of the same Mo atom. A learned potential found a saddle 0.4 eV lower, which doesn't lead to the named product. The W–O bond is already made at the path's start, and its forming may have a barrier. HSE06-D3(BJ) is less sure here. Its own record lists a doubt.", "r²SCAN+rVV10": 0.37, "HSE06-D3(BJ)": 0.62, "rev-vdW-DF2": 0.66, "RPBE": 1.75, "ωB97M-V": 0.6}], "agreement": {"margin": 0.03, "all methods but RPBE": {"on_each_member's_sign": {"agree": 2, "disagree": 0, "too_close_to_tell": 1}, "on_each_pair's_order": {"agree": 3, "disagree": 0}}, "all methods": {"on_each_member's_sign": {"agree": 2, "disagree": 1}, "on_each_pair's_order": {"agree": 3, "disagree": 0}}, "HSE06-D3(BJ) against r²SCAN+rVV10": {"on_each_member's_sign": {"agree": 3, "disagree": 0}, "on_each_pair's_order": {"agree": 3, "disagree": 0}, "mean_difference": 0.103, "mean_absolute_difference_as_percent_of_the_mean_size": 12.9, "mean_absolute_difference_in_changes_between_members_as_percent_of_their_mean_size": 11.2}, "rev-vdW-DF2 against r²SCAN+rVV10": {"on_each_member's_sign": {"agree": 2, "disagree": 0, "too_close_to_tell": 1}, "on_each_pair's_order": {"agree": 3, "disagree": 0}, "mean_difference": 0.343, "mean_absolute_difference_as_percent_of_the_mean_size": 40.4, "mean_absolute_difference_in_changes_between_members_as_percent_of_their_mean_size": 10.3}, "ωB97M-V against r²SCAN+rVV10": {"on_each_member's_sign": {"agree": 3, "disagree": 0}, "on_each_pair's_order": {"agree": 3, "disagree": 0}, "mean_difference": 0.0567, "mean_absolute_difference_as_percent_of_the_mean_size": 13.7, "mean_absolute_difference_in_changes_between_members_as_percent_of_their_mean_size": 13.7}, "RPBE against r²SCAN+rVV10": {"on_each_member's_sign": {"agree": 2, "disagree": 1}, "on_each_pair's_order": {"agree": 3, "disagree": 0}, "mean_difference": 1.26, "mean_absolute_difference_as_percent_of_the_mean_size": 148.6, "mean_absolute_difference_in_changes_between_members_as_percent_of_their_mean_size": 15.0}}}, {"quantity": "the adsorption energy, in eV", "methods_and_checks": ["A model of a step in thermal atomic layer etching. Materials and reagents are varied systematically, so this pair needn't be a known or workable etch. A star marks what is bound to the surface. Each gas is the one written molecule, though some would condense or form dimers, as those of Al and Ga do strongly. Plane-wave PAW DFT on slabs in the DFT code, with no zero-point terms. A learned potential proposed the structures, r²SCAN+rVV10 converged them, and any other method is a single point on those. This sort of step hasn't been checked against measurements on surfaces. RPBE has no dispersion term, so can put a state that dispersion binds, as it does a large adsorbed molecule, far too high. The methods' agreement is therefore also counted without it. A search with twice the effort and another seed led DFT to a highest saddle or a product over 0.1 eV lower in 8 of 28 repeated cases (by up to 1.19 eV), and to another sort of outcome in 3. On bare oxides alone, it found a lower one in 4 of 7. Products in which the halogen has also taken the site of one of the surface's O weren't sought, so the series leave out the few that turned up. "], "members": [{"member": "amorphous SiO₂ with 1.4 free OH per nm²", "note": "O* + WOF₄ → O–WOF₃* + F*. The gas is bound as an adduct, by its W to the surface's O. The reacting Si is in a strained three-membered ring, so it's probably more reactive than most of a silica surface. It's on the prepared surface, which can rebuild to a lower form. Its own record lists a doubt.", "r²SCAN+rVV10": -1.11, "HSE06-D3(BJ)": -1.01, "rev-vdW-DF2": -0.79, "RPBE": 0.32, "ωB97M-V": -1.11}, {"member": "bare MgO(100)", "note": "O* + WOF₄ → O–WOF₃* + F*. The gas is bound as an adduct, by its W to the surface's O. Its own record lists a doubt.", "r²SCAN+rVV10": -2.92, "HSE06-D3(BJ)": -3.0, "rev-vdW-DF2": -2.41, "RPBE": -1.28, "ωB97M-V": -2.83}, {"member": "bare monoclinic HfO₂(-111)", "note": "O* + WOF₄ → O–WOF₃* + F*. The gas is bound as an adduct, by its W to the surface's O. Its own record lists a doubt.", "r²SCAN+rVV10": -3.34, "HSE06-D3(BJ)": -3.33, "rev-vdW-DF2": -2.8, "RPBE": -1.58, "ωB97M-V": -3.42}, {"member": "bare wurtzite ZnO(10-10)", "note": "O* + WOF₄ → O–WOF₃* + F*. The gas is bound as an adduct, by its W to the surface's O. Its own record lists a doubt.", "r²SCAN+rVV10": -2.59, "HSE06-D3(BJ)": -2.53, "rev-vdW-DF2": -2.11, "RPBE": -1.06, "ωB97M-V": -2.56}, {"member": "bare α-MoO₃(010)", "note": "O* + WOF₄ → O–WOF₃* + F*. The gas is bound as an adduct, by its W to the surface's O. HSE06-D3(BJ) is less sure here. Its own record lists a doubt.", "r²SCAN+rVV10": -0.68, "HSE06-D3(BJ)": -0.63, "rev-vdW-DF2": -0.46, "RPBE": 0.22, "ωB97M-V": -0.64}], "agreement": {"margin": 0.03, "all methods but RPBE": {"on_each_member's_sign": {"agree": 5, "disagree": 0}, "on_each_pair's_order": {"agree": 10, "disagree": 0}}, "all methods": {"on_each_member's_sign": {"agree": 3, "disagree": 2}, "on_each_pair's_order": {"agree": 9, "disagree": 1}}, "HSE06-D3(BJ) against r²SCAN+rVV10": {"on_each_member's_sign": {"agree": 5, "disagree": 0}, "on_each_pair's_order": {"agree": 10, "disagree": 0}, "mean_difference": 0.028, "mean_absolute_difference_as_percent_of_the_mean_size": 2.8, "mean_absolute_difference_in_changes_between_members_as_percent_of_their_mean_size": 5.8}, "rev-vdW-DF2 against r²SCAN+rVV10": {"on_each_member's_sign": {"agree": 5, "disagree": 0}, "on_each_pair's_order": {"agree": 10, "disagree": 0}, "mean_difference": 0.414, "mean_absolute_difference_as_percent_of_the_mean_size": 19.5, "mean_absolute_difference_in_changes_between_members_as_percent_of_their_mean_size": 11.6}, "ωB97M-V against r²SCAN+rVV10": {"on_each_member's_sign": {"agree": 5, "disagree": 0}, "on_each_pair's_order": {"agree": 10, "disagree": 0}, "mean_difference": 0.016, "mean_absolute_difference_as_percent_of_the_mean_size": 2.3, "mean_absolute_difference_in_changes_between_members_as_percent_of_their_mean_size": 5.3}, "RPBE against r²SCAN+rVV10": {"on_each_member's_sign": {"agree": 3, "disagree": 2}, "on_each_pair's_order": {"agree": 9, "disagree": 1}, "mean_difference": 1.45, "mean_absolute_difference_as_percent_of_the_mean_size": 68.2, "mean_absolute_difference_in_changes_between_members_as_percent_of_their_mean_size": 27.1}}}, {"quantity": "the reaction energy, in eV", "methods_and_checks": ["A model of a step in thermal atomic layer etching. Materials and reagents are varied systematically, so this pair needn't be a known or workable etch. A star marks what is bound to the surface. Each gas is the one written molecule, though some would condense or form dimers, as those of Al and Ga do strongly. Plane-wave PAW DFT on slabs in the DFT code, with no zero-point terms. A learned potential proposed the structures, r²SCAN+rVV10 converged them, and any other method is a single point on those. This sort of step hasn't been checked against measurements on surfaces. RPBE has no dispersion term, so can put a state that dispersion binds, as it does a large adsorbed molecule, far too high. The methods' agreement is therefore also counted without it. A search with twice the effort and another seed led DFT to a highest saddle or a product over 0.1 eV lower in 8 of 28 repeated cases (by up to 1.19 eV), and to another sort of outcome in 3. On bare oxides alone, it found a lower one in 4 of 7. Products in which the halogen has also taken the site of one of the surface's O weren't sought, so the series leave out the few that turned up. "], "members": [{"member": "amorphous SiO₂ with 1.4 free OH per nm²", "note": "O* + WOF₄ → O–WOF₃* + F*. The reacting Si is in a strained three-membered ring, so it's probably more reactive than most of a silica surface. It's on the prepared surface, which can rebuild to a lower form. It's to the lowest product that was found, and not the path's own. Its own record lists a doubt. r²SCAN+rVV10 chose that product, and in RPBE the path's own is lower.", "r²SCAN+rVV10": -2.25, "HSE06-D3(BJ)": -2.29, "rev-vdW-DF2": -1.87, "ωB97M-V": -2.16}, {"member": "bare MgO(100)", "note": "O* + WOF₄ → O–WOF₃* + F*. It's to the product of this one path. Its own record lists a doubt.", "r²SCAN+rVV10": -0.43, "HSE06-D3(BJ)": -0.56, "rev-vdW-DF2": -0.21, "RPBE": 0.53, "ωB97M-V": -0.38}, {"member": "bare monoclinic HfO₂(-111)", "note": "O* + WOF₄ → O–WOF₃* + F*. It's to the lowest product that was found, and not the path's own. In that product the ligand is mainly on another metal atom than the reacting one. Its own record lists a doubt.", "r²SCAN+rVV10": -3.22, "HSE06-D3(BJ)": -3.12, "rev-vdW-DF2": -2.6, "RPBE": -1.15, "ωB97M-V": -3.3}, {"member": "bare wurtzite ZnO(10-10)", "note": "O* + WOF₄ → O–WOF₃* + F*. It's to the lowest product that was found, and not the path's own. Its own record lists a doubt.", "r²SCAN+rVV10": -2.27, "HSE06-D3(BJ)": -2.19, "rev-vdW-DF2": -1.79, "RPBE": -0.87, "ωB97M-V": -2.35}, {"member": "bare α-MoO₃(010)", "note": "O* + WOF₄ → O–WOF₃* + F*. HSE06-D3(BJ) is less sure here. It's to the lowest product that was found, and not the path's own. Its own record lists a doubt.", "r²SCAN+rVV10": -0.06, "HSE06-D3(BJ)": 0.21, "rev-vdW-DF2": 0.23, "RPBE": 1.37, "ωB97M-V": 0.23}]}]}